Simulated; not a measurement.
{"series": "On bare bixbyite Y₂O₃(111), MCl₄ converts the oxide: one Y atom leaves with Cl ligands, and the rest of the reagent stays", "what_changes": "the central atom M", "about": "These values are gathered from the members' own records, and the series may have further members that aren't given here. A pair of members is compared in the methods that have both. The methods disagree on it if two put it in opposite orders, each by more than any stated margin, and it's otherwise too close to tell if one is within that margin. Signs are counted likewise. A percentage is null where the mean size is within the margin. Agreement between methods doesn't show that they're right.", "quantities": [{"quantity": "the energy of the conversion, in eV", "methods_and_checks": ["A model of a step in thermal atomic layer etching. Materials and reagents are varied systematically, so this pair needn't be a known or workable etch. Each value is the energy of its equation's right side less the left, so a large positive one is a very unfavourable step. What isn't in square brackets is a gas. Each gas is the one written molecule, though some would condense or form dimers, as those of Al and Ga do strongly. A conversion counts from the free reagent and the bare surface, so it includes the binding of all that stays. The merely adsorbed reagent may lie far lower, so a negative value doesn't show that the oxide is etched. Plane-wave PAW DFT, with no zero-point terms. Learned potentials proposed the structures, r²SCAN+rVV10 converged them, and any other method is a single point on those. RPBE has no dispersion term, so can put a state that dispersion binds, as it does a large adsorbed molecule, far too high. This sort of step hasn't been checked against measurements on surfaces. With two or more ligands on the atom, one search alone can miss a far lower form. "], "members": [{"member": "Ge", "note": "[surface] + GeCl₄ → [converted surface, 1 Cl] + YCl₃.", "r²SCAN+rVV10": -0.68, "HSE06-D3(BJ)": -0.58, "rev-vdW-DF2": -0.39, "RPBE": -0.5, "ωB97M-V": -0.79}, {"member": "Hf", "note": "[surface] + HfCl₄ → [converted surface, 1 Cl] + YCl₃.", "r²SCAN+rVV10": -2.01, "HSE06-D3(BJ)": -2.0, "rev-vdW-DF2": -1.72, "RPBE": -1.6, "ωB97M-V": -2.22}, {"member": "Si", "note": "[surface] + SiCl₄ → [converted surface, 1 Cl] + YCl₃.", "r²SCAN+rVV10": -1.9, "HSE06-D3(BJ)": -1.82, "rev-vdW-DF2": -1.63, "RPBE": -1.69, "ωB97M-V": -2.05}, {"member": "Sn", "note": "[surface] + SnCl₄ → [converted surface, 1 Cl] + YCl₃.", "r²SCAN+rVV10": -0.7, "HSE06-D3(BJ)": -0.57, "rev-vdW-DF2": -0.38, "RPBE": -0.34, "ωB97M-V": -0.73}, {"member": "Ti", "note": "[surface] + TiCl₄ → [converted surface, 1 Cl] + YCl₃.", "r²SCAN+rVV10": -1.62, "HSE06-D3(BJ)": -1.69, "rev-vdW-DF2": -1.34, "RPBE": -1.4, "ωB97M-V": -1.88}, {"member": "Zr", "note": "[surface] + ZrCl₄ → [converted surface, 1 Cl] + YCl₃.", "r²SCAN+rVV10": -1.93, "HSE06-D3(BJ)": -2.02, "rev-vdW-DF2": -1.68, "RPBE": -1.56, "ωB97M-V": -2.2}], "agreement": {"margin": 0.03, "all methods but RPBE": {"on_each_member's_sign": {"agree": 6, "disagree": 0}, "on_each_pair's_order": {"agree": 12, "disagree": 0, "too_close_to_tell": 3}}, "all methods": {"on_each_member's_sign": {"agree": 6, "disagree": 0}, "on_each_pair's_order": {"agree": 11, "disagree": 2, "too_close_to_tell": 2}}, "HSE06-D3(BJ) against r²SCAN+rVV10": {"on_each_member's_sign": {"agree": 6, "disagree": 0}, "on_each_pair's_order": {"agree": 12, "disagree": 0, "too_close_to_tell": 3}, "mean_difference": 0.0267, "mean_absolute_difference_as_percent_of_the_mean_size": 5.4, "mean_absolute_difference_in_changes_between_members_as_percent_of_their_mean_size": 15.8}, "rev-vdW-DF2 against r²SCAN+rVV10": {"on_each_member's_sign": {"agree": 6, "disagree": 0}, "on_each_pair's_order": {"agree": 13, "disagree": 0, "too_close_to_tell": 2}, "mean_difference": 0.283, "mean_absolute_difference_as_percent_of_the_mean_size": 19.2, "mean_absolute_difference_in_changes_between_members_as_percent_of_their_mean_size": 4.0}, "ωB97M-V against r²SCAN+rVV10": {"on_each_member's_sign": {"agree": 6, "disagree": 0}, "on_each_pair's_order": {"agree": 12, "disagree": 0, "too_close_to_tell": 3}, "mean_difference": -0.172, "mean_absolute_difference_as_percent_of_the_mean_size": 11.7, "mean_absolute_difference_in_changes_between_members_as_percent_of_their_mean_size": 16.1}, "RPBE against r²SCAN+rVV10": {"on_each_member's_sign": {"agree": 6, "disagree": 0}, "on_each_pair's_order": {"agree": 12, "disagree": 1, "too_close_to_tell": 2}, "mean_difference": 0.292, "mean_absolute_difference_as_percent_of_the_mean_size": 19.8, "mean_absolute_difference_in_changes_between_members_as_percent_of_their_mean_size": 16.7}}}]}